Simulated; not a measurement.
{"property": "how strain changes a point defect's energies", "host": "monoclinic HfO2", "formula": "HfO2", "defect": "Mg on a site of Hf paired with an interstitial H", "symbol": "Mg_Hf–H_i", "method": "Plane-wave PAW DFT, in a supercell of 144 sites with one k-point away from Γ, Gaussian smearing of 0.01 eV and no symmetry, at 0 K and without vibrations, dispersion or spin–orbit coupling. Each charge starts from its own lowest site, structure and spin, which a search of many sites, rebonded shapes and random moves had found in r²SCAN and HSE06, without strain and with an older build. HSE06 relaxed the atoms to 0.005 eV/Å without strain, and to 0.01 at each strain of the series. DD-r²SCAN and r²SCAN each moved the atoms again, without strain. Each method has its own lattice and elastic constants, and its cutoff's middle is 510 eV in HSE06, 570 eV in DD-r²SCAN and 570 eV in r²SCAN. DD-r²SCAN is a dielectric-dependent global hybrid on r²SCAN, whose 22.0% of exact exchange is the inverse of r²SCAN's optical permittivity. Each relaxed cell was searched for lower electronic states. A strained one starts from the unstrained structure and magnetic order, so another form may come lower under strain. Dipoles come from the stress less the perfect supercell's, averaged over the defect's own symmetry. Charged formation energies have Kumagai and Oba's correction, with r²SCAN's static permittivity and its slope in the strain. Their dipoles take the band edge's own slope, in place of the program's estimated offset.", "known_error": "Against measurements, and as a share of their mean size, HSE06 missed the volumes of 12 dopants in Si, Ge, GaAs and diamond by 20% on average, the pressure shifts of 16 levels in Si, Ge, GaAs and InP by 19%, and the traceless dipoles of 6 defects in Si and diamond by 26%, with every clear sign right. Most of those levels' shifts are largely the band's own. No other host was checked, and so no oxide or nitride.", "definitions": "Strain and stress are positive in tension. The conventional cell's a lies along x and its b in the plane of x and y, and tensors are listed as xx, yy, zz, yz, xz and xy. The elastic dipole is minus the formation energy's slope in the strain, with the atoms' chemical potentials fixed. The relaxation volume is that energy's slope in the pressure, where 1 Å³ is 6.24 meV/GPa. It's the crystal's change of volume at a fixed number of sites. An atom's listed neighbours are only its nearest, and may leave out bonds that are over about a tenth longer. A charged defect's values depend on where its electrons go, and have the Fermi level tied to the valence band's top unless they name the conduction band. Where a strain splits either edge, dipoles and slopes take its mean, while the series takes the highest valence state and the lowest conduction one. Under biaxial strain the crystal is a film on the named plane with a free face, and under uniaxial stress a bar along the named direction with free sides, both by linear elasticity. The values hold only for the printed form and its copies under the host's symmetry. Any form on an unlike site or along an unlike bond wasn't strained, though it can lie close in energy and have slopes of the other sign.", "notes": ["At the charge -3: In the search this pair lay above its separated parts at every Fermi level, so it isn't bound, and would last only while they can't move.", "By the search it can also take the charge +1, at which it wasn't strained.", "At a biaxial strain of -2% in HSE06, the charge -3 may have changed its form, as an atom moved 0.36 Å."], "host_crystal": {"space_group": "P2_1/c", "a_b_c_Å": {"HSE06": [5.127, 5.174, 5.302], "DD-r²SCAN": [5.102, 5.164, 5.274], "r²SCAN": [5.113, 5.182, 5.295]}, "β_in_HSE06_degrees": 99.6, "volume_per_atom_Å3": {"HSE06": 11.56, "DD-r²SCAN": 11.42, "r²SCAN": 11.53}, "bulk_modulus_GPa": {"HSE06": 209, "DD-r²SCAN": 202, "r²SCAN": 195}, "elastic_constants_in_HSE06_GPa": {"C11": 358, "C12": 180, "C13": 107, "C15": 45, "C22": 421, "C23": 174, "C25": -9, "C33": 305, "C35": 2, "C44": 97, "C46": -11, "C55": 101, "C66": 141}, "band_gap_eV": {"HSE06": 5.72, "DD-r²SCAN": 6.59, "r²SCAN": 4.59}, "gap_under_pressure_meV_per_GPa": {"HSE06": 0.4, "DD-r²SCAN": 7.8, "r²SCAN": 5.4}, "dipole_to_add_per_unit_charge_for_the_conduction_band_in_HSE06_eV": [0.9, 1.7, -2.1, 0.0, -2.7, 0.0]}, "states": [{"charge": -1, "net_spin_μB": 0, "structure_in_HSE06": {"point_group_within_0.1_Å": "1", "in_words": "One Mg has 6 O at 2.08 to 2.25 Å and 1 H at 2.10 Å, and lies 0.26 Å from a site of Hf, which in the perfect crystal has 7 neighbours at a mean 2.15 Å. One H lies between the sites, with 1 O at 0.98 Å.", "nearest_atoms_Å": ["Mg 0.90 -0.33 -0.40", "H -0.91 0.31 0.42", "O -0.49 1.20 0.50", "O -0.99 -1.18 -0.45", "O 1.94 -1.78 -1.46", "O 0.06 0.48 -2.17", "O 2.42 0.94 -1.24", "O 1.49 -1.66 1.20"]}, "Bader_charges_and_volumes_in_HSE06": "Mg +1.77 e and 4.8 Å³; H +0.61 e and 1.5 Å³; the perfect host's Hf +2.77 e and 9.8 Å³; the perfect host's O -1.39 e and 12.5 Å³", "elastic_dipole_eV": {"HSE06": [4.8, -2.3, -0.9, 0.2, -1.1, -1.9], "DD-r²SCAN": [5.2, -2.9, 0.3, 0.2, -1.4, -2.0], "r²SCAN": [5.1, -2.7, 0.1, 0.2, -1.1, -1.9]}, "relaxation_volume_Å3": {"HSE06": 1.1, "DD-r²SCAN": 2.0, "r²SCAN": 1.9}, "relaxation_volume_with_the_Fermi_level_at_the_conduction_band_Å3": {"HSE06": 1.0, "DD-r²SCAN": 0.8, "r²SCAN": 1.0}, "slopes_of_the_formation_energy": {"meV_per_%_of_biaxial_strain": {"(0 0 1)": {"HSE06": -38, "DD-r²SCAN": -25, "r²SCAN": -26}}, "meV_per_%_of_strain_under_uniaxial_stress": {"[1 0 0]": {"HSE06": -63, "DD-r²SCAN": -71, "r²SCAN": -67}}}}, {"charge": -3, "net_spin_μB": 0, "structure_in_HSE06": {"point_group_within_0.1_Å": "1", "in_words": "One Mg has 6 O at 2.02 to 2.32 Å, and lies on a site of Hf, which in the perfect crystal has 7 neighbours at a mean 2.15 Å. One H lies between the sites, with 2 Hf at 1.98 to 2.07 Å, 4 O at 2.14 to 2.29 Å and 1 Hf at 2.33 Å. The host's other largest moves are O by 0.40 Å.", "nearest_atoms_Å": ["Mg -0.28 -0.04 1.54", "H 0.28 0.06 -1.51", "Hf 0.21 1.99 -1.06", "O -1.95 -1.14 1.26", "Hf 0.70 0.01 -3.54", "O -1.38 1.48 2.39", "O 1.42 -1.58 -2.30", "O 2.05 1.11 -2.09", "O -1.21 0.91 -0.17", "O 0.49 -1.48 3.02", "O 1.40 1.09 0.56", "O 0.93 -1.61 0.34", "Hf 2.38 -0.41 -0.62", "O -0.44 1.62 -3.03"]}, "Bader_charges_and_volumes_in_HSE06": "Mg +1.77 e and 4.9 Å³; H -0.53 e and 5.7 Å³", "elastic_dipole_eV": {"HSE06": [17.0, 0.8, 1.5, -2.3, -3.2, 0.3], "DD-r²SCAN": [19.1, -0.3, 5.5, -2.7, -3.5, -0.1], "r²SCAN": [18.2, -0.1, 4.5, -2.6, -3.1, 0.0]}, "relaxation_volume_Å3": {"HSE06": 6.3, "DD-r²SCAN": 9.3, "r²SCAN": 8.8}, "relaxation_volume_with_the_Fermi_level_at_the_conduction_band_Å3": {"HSE06": 6.1, "DD-r²SCAN": 5.6, "r²SCAN": 6.1}, "slopes_of_the_formation_energy": {"meV_per_%_of_biaxial_strain": {"(0 0 1)": {"HSE06": -175, "DD-r²SCAN": -146, "r²SCAN": -148}}, "meV_per_%_of_strain_under_uniaxial_stress": {"[1 0 0]": {"HSE06": -180, "DD-r²SCAN": -206, "r²SCAN": -194}}}}], "levels": [{"transition": "(-1/-3)", "above_the_valence_band_eV": {"HSE06": 4.72, "DD-r²SCAN": 5.21, "r²SCAN": 3.9}, "growth_of_its_distance_from_the_valence_band_meV_per_GPa": {"HSE06": 16, "DD-r²SCAN": 23, "r²SCAN": 22}, "growth_of_its_distance_from_the_conduction_band_meV_per_GPa": {"HSE06": -16, "DD-r²SCAN": -15, "r²SCAN": -16}}], "agreement_of_the_methods": "Each of the defect's volumes and slopes has 3 methods. Of the 10 that aren't close to zero, they agree on every sign, and their range is a median 20% of the largest size. They agree on the order of the charges' volumes.", "series_in_HSE06": {"hydrostatic_pressure": {"volume_change_%": [-1.5, 0.0, 1.5], "pressure_GPa": [3.05, 0.0, -3.16], "band_gap_eV": [5.732, 5.718, 5.723], "charge_-1": {"change_in_formation_energy_meV": [28, 0, -19], "mean_distance_from_Mg_to_its_6_nearest_O_Å": [2.131, 2.141, 2.152], "mean_distance_from_H_to_its_1_nearest_O_Å": [0.991, 0.985, 0.98]}, "charge_-3": {"change_in_formation_energy_meV": [156, 0, -103], "mean_distance_from_Mg_to_its_5_nearest_O_Å": [2.125, 2.136, 2.148], "mean_distance_from_H_to_its_2_nearest_Hf_Å": [1.998, 2.025, 2.064]}, "(-1/-3)_above_the_valence_band_eV": [4.788, 4.681]}, "biaxial_strain_on_(0 0 1)": {"strain_%": [-2.0, -1.0, 0.0, 1.0, 2.0], "stress_GPa": [-8.91, -4.41, 0.0, 4.24, 8.28], "volume_change_per_unit_strain": 1.08, "band_gap_eV": [5.882, 5.782, 5.718, 5.67, 5.63], "rise_of_the_valence_top_beyond_its_mean_slope_meV": [-37, -8, 0, -7, -28], "charge_-1": {"change_in_formation_energy_meV": [82, 38, 0, -40, -84], "mean_distance_from_Mg_to_its_6_nearest_O_Å": [2.102, 2.121, 2.141, 2.159, 2.178], "mean_distance_from_H_to_its_1_nearest_O_Å": [0.978, 0.983, 0.985, 0.986, 0.985]}, "charge_-3": {"change_in_formation_energy_meV": [318, 169, 0, -168, -331], "mean_distance_from_Mg_to_its_5_nearest_O_Å": [2.109, 2.123, 2.136, 2.151, 2.164], "mean_distance_from_H_to_its_2_nearest_Hf_Å": [2.228, 2.134, 2.025, 2.005, 1.994]}}, "uniaxial_stress_along_[1 0 0]": {"strain_%": [-1.0, 0.0, 1.0], "stress_GPa": [-2.48, 0.0, 2.59], "volume_change_per_unit_strain": 0.49, "band_gap_eV": [5.737, 5.718, 5.7], "charge_-1": {"change_in_formation_energy_meV": [63, 0, -64], "mean_distance_from_Mg_to_its_6_nearest_O_Å": [2.136, 2.141, 2.146], "mean_distance_from_H_to_its_1_nearest_O_Å": [0.985, 0.985, 0.985]}, "charge_-3": {"change_in_formation_energy_meV": [184, 0, -176], "mean_distance_from_Mg_to_its_5_nearest_O_Å": [2.131, 2.136, 2.142], "mean_distance_from_H_to_its_2_nearest_Hf_Å": [2.023, 2.025, 2.023]}}}, "run_times": ["HSE06 relaxation and search for lower states of the perfect supercell, in the DFT code (144 atoms): 42 s on one H200.", "HSE06 relaxation and search for lower states, in the DFT code, 2 runs (145 atoms): 39 to 40 s each on one H200.", "HSE06 relaxations and searches for lower states under strain of the perfect supercell, in the DFT code, 2 runs (144 atoms): 76 to 92 s each on one H200.", "HSE06 relaxations and searches for lower states under strain of the perfect supercell, in the DFT code (144 atoms): 138 s on one H100.", "HSE06 relaxations and searches for lower states under strain, in the DFT code, 2 runs (145 atoms): 263 to 290 s each on one H200.", "DD-r²SCAN relaxation and search for lower states of the perfect supercell, in the DFT code (144 atoms): 56 s on one H200.", "DD-r²SCAN relaxation and search for lower states, in the DFT code, 2 runs (145 atoms): 54 to 59 s each on one H200.", "r²SCAN relaxation and search for lower states of the perfect supercell, in the DFT code (144 atoms): 178 s on 16 vCPUs (AMD EPYC).", "r²SCAN relaxation and search for lower states, in the DFT code, 2 runs (145 atoms): 221 to 296 s each on 16 vCPUs (Intel Xeon)."]}